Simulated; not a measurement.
{"series": "Adsorption of NH2 on NHx-ended nitrides", "what_changes": "the nitride", "about": "These values are gathered from the members' own records, and the series may have further members that aren't given here. A pair of members is compared in the methods that have both. The methods disagree on it if two put it in opposite orders, each by more than any stated margin, and it's otherwise too close to tell if one is within that margin. Signs are counted likewise. A percentage is null where the mean size is within the margin. Agreement between methods doesn't show that they're right.", "quantities": [{"quantity": "adsorption energy, in eV", "methods_and_checks": ["Plane-wave PAW DFT, with one adsorbate in a periodic slab's cell. A learned potential proposed the poses, r²SCAN+rVV10 relaxed the best, and the other functionals took its lowest structure, which they relaxed again on metals and left as it was elsewhere, so another form may be lower in them. Each value is for the lowest structure found in which the adsorbate stays whole, counted from the clean slab and the free adsorbate, and is negative for binding. A member that reacted in every start, or in effect in its lowest structure, is missing. Reactions weren't searched for and no barrier was calculated, so a member with no remark on a lower product may be only metastable too. Members can also differ in their cell, as each one's coverage shows, and unlike surfaces in their slab's thickness and in how fully they're ended."], "members": [{"member": "AlN(0001), with NH₂ on three in four of the top Al atoms and NH₃ on the rest", "note": "1.0 per nm²; hydrogen-bonded; its class is unchecked against measurements", "r²SCAN+rVV10": -0.23, "rev-vdW-DF2": -0.28, "RPBE-D3": -0.24, "HSE06-D3": -0.18, "ωB97M-V": -0.16}, {"member": "β-Si₃N₄(0001) with 6.0 NH₂ and 6.0 NH per nm²", "note": "0.7 per nm²; hydrogen-bonded; its class is unchecked against measurements", "r²SCAN+rVV10": -0.32, "rev-vdW-DF2": -0.33, "RPBE-D3": -0.36, "HSE06-D3": -0.26, "ωB97M-V": -0.26}, {"member": "TiN(111), with a full layer of NH in the places of the next N", "note": "1.1 per nm²; N bonded to the surface's Ti at 1.92 Å, with 3 Ti–N bonds of the slab opened; the search also met a lower product of a reaction, at -2.29 eV in r²SCAN+rVV10; its class is unchecked against measurements", "r²SCAN+rVV10": -1.74, "rev-vdW-DF2": -1.71, "vdW-DF2": -2.22, "RPBE": -1.64}, {"member": "GaN(0001), with NH₂ on three in four of the top Ga atoms and NH₃ on the rest", "note": "1.0 per nm²; hydrogen-bonded; its class is unchecked against measurements", "r²SCAN+rVV10": -0.27, "rev-vdW-DF2": -0.3, "RPBE-D3": -0.3, "HSE06-D3": -0.21, "ωB97M-V": -0.21}, {"member": "θ-TaN(0001), with a full layer of NH in the places of the next N", "note": "1.1 per nm²; N bonded to the surface's N at 1.42 Å, hydrogen-bonded, with 1 N–H bond of the slab opened; the search also met a lower product of a reaction, at -1.83 eV in r²SCAN+rVV10; its class is unchecked against measurements; its own record has a doubt", "r²SCAN+rVV10": -1.03, "rev-vdW-DF2": -1.15, "vdW-DF2": -0.5, "RPBE": -0.48}], "agreement": {"margin": 0.05, "all methods": {"on_each_member's_sign": {"agree": 5, "disagree": 0}, "on_each_pair's_order": {"agree": 7, "disagree": 0, "too_close_to_tell": 3}}, "rev-vdW-DF2 against r²SCAN+rVV10": {"on_each_member's_sign": {"agree": 5, "disagree": 0}, "on_each_pair's_order": {"agree": 7, "disagree": 0, "too_close_to_tell": 3}, "mean_difference": -0.036, "mean_absolute_difference_as_percent_of_the_mean_size": 6.7, "mean_absolute_difference_in_changes_between_members_as_percent_of_their_mean_size": 9.0}, "RPBE-D3 against r²SCAN+rVV10": {"on_each_member's_sign": {"agree": 3, "disagree": 0}, "on_each_pair's_order": {"agree": 1, "disagree": 0, "too_close_to_tell": 2}, "mean_difference": -0.0267, "mean_absolute_difference_as_percent_of_the_mean_size": 9.8, "mean_absolute_difference_in_changes_between_members_as_percent_of_their_mean_size": 33.3}, "HSE06-D3 against r²SCAN+rVV10": {"on_each_member's_sign": {"agree": 3, "disagree": 0}, "on_each_pair's_order": {"agree": 1, "disagree": 0, "too_close_to_tell": 2}, "mean_difference": 0.0567, "mean_absolute_difference_as_percent_of_the_mean_size": 20.7, "mean_absolute_difference_in_changes_between_members_as_percent_of_their_mean_size": 11.1}, "ωB97M-V against r²SCAN+rVV10": {"on_each_member's_sign": {"agree": 3, "disagree": 0}, "on_each_pair's_order": {"agree": 1, "disagree": 0, "too_close_to_tell": 2}, "mean_difference": 0.0633, "mean_absolute_difference_as_percent_of_the_mean_size": 23.2, "mean_absolute_difference_in_changes_between_members_as_percent_of_their_mean_size": 11.1}, "vdW-DF2 against r²SCAN+rVV10": {"on_each_member's_sign": {"agree": 2, "disagree": 0}, "on_each_pair's_order": {"agree": 1, "disagree": 0}, "mean_difference": 0.025, "mean_absolute_difference_as_percent_of_the_mean_size": 36.5, "mean_absolute_difference_in_changes_between_members_as_percent_of_their_mean_size": 142.3}, "RPBE against r²SCAN+rVV10": {"on_each_member's_sign": {"agree": 2, "disagree": 0}, "on_each_pair's_order": {"agree": 1, "disagree": 0}, "mean_difference": 0.325, "mean_absolute_difference_as_percent_of_the_mean_size": 23.5, "mean_absolute_difference_in_changes_between_members_as_percent_of_their_mean_size": 63.4}}}]}